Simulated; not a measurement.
{"material": "P6₃mc AlN(11-20) on P-43m Cu₃NbS₄(110)", "family": "junctions of semiconductors and insulators", "design": {"substrate": "Cu3NbS4", "film": "AlN", "fit": 1}, "method": "One abrupt interface between two stoichiometric slabs in vacuum, at 0 K, with the film strained to the substrate. Indices are on the axes of each space group's standard setting. Each crystal was relaxed beforehand in r²SCAN+rVV10 in VASP. The learned potential PET-MAD ranked its faces and endings, and with D3 chose the arrangement, and but for magnetic metals and some other magnets set the film's thinning and inner displacements and each slab's far face, which DFT holds as they are. r²SCAN+rVV10 in our DFT code (PAW, 480 eV, dipole correction) relaxed up to 6 Å on each side of the interface, and the same atoms of each slab alone, for up to three pairs of endings. The values are those of the pair with the highest work of separation less the cost of its two cuts, which is the potential's less what the bare slabs gain in DFT. Band edges are those of the unstrained bulk crystals in HSE06, plus any spin–orbit shift from r²SCAN in VASP, lined up by the atoms' potentials in each slab's middle, and followed to the interface along any field there.", "check_against_measurements": {"summary": "The valence offsets were compared with published measurements on 103 pairs, whatever face was measured, and the conduction offsets on 40, many of them derived from measured gaps. They were 0.91 and 0.93 eV off (root mean square). Half of the valence offsets were within 0.38 eV, but 19 missed by over 1 eV, and the worst by 3.9 eV. Sorted afterwards, those with a face that is said to be made neutral by a partly filled plane, or with a warning of a field, did no better than predicting no change, and those with a gap of over 6 eV were about 1.2 eV off. The work and the dipole are unchecked. About a fifth of the library was added after this comparison: most of its magnets, ordered alloys and semimetals, every crystal of over 24 atoms, and those with Pr, Nd or a noble gas.", "properties": {"valence offset": {"bar": "missed, with a mean error in a change of 0.92 eV, against a bar of 0.35 and 1.76 for predicting no change", "least_change_taken_as_resolved": "0.95 eV"}, "conduction offset": {"bar": "missed, with a mean error in a change of 0.70 eV, against a bar of 0.35 and 1.42 for predicting no change", "least_change_taken_as_resolved": "0.95 eV"}}}, "warnings": ["Nothing tests how far the two crystals would react in time, or whether this interface could be grown. Other faces, endings or oxygen contents can give very different values."], "caution": "Some of these results are doubtful; see the notes after them.", "substrate": {"formula": "Cu3NbS4", "space_group": "P-43m", "lattice_lengths_A": [5.448, 5.448, 5.448], "face": "(110)", "cells_in_the_ending": 1, "outer_planes_before_relaxing": "CuS, CuNbS₂ at 1.9 Å (the cut goes through a plane of Cu₂S₂, and leaves it partly filled, with CuS)", "on_the_relaxed_bare_face": "each element's outermost atom lies at a depth of 0.0 Å for S, 0.8 Å for Cu and 2.1 Å for Nb", "hse06_gap_eV": 2.58, "r2scan_rvv10_gap_without_spin_orbit_coupling_eV": 1.81, "spin_orbit_coupling_included": true, "bare_ionisation_energy_eV": 6.14, "bare_electron_affinity_eV": 3.57}, "film": {"formula": "AlN", "space_group": "P6_3mc", "lattice_lengths_A": [3.102, 3.102, 4.972], "face": "(11-20)", "cells_in_the_ending": 1, "outer_planes_before_relaxing": "Al₂N₂, Al₂N₂ at 1.6 Å", "on_the_relaxed_bare_face": "each element's outermost atom lies at a depth of 0.0 Å for N and 0.2 Å for Al", "note": "The lattice lengths are the unstrained crystal's, and the bare levels the strained film's.", "hse06_gap_eV": 5.64, "r2scan_rvv10_gap_without_spin_orbit_coupling_eV": 4.88, "spin_orbit_coupling_included": false, "bare_ionisation_energy_eV": 6.98, "bare_electron_affinity_eV": 1.34}, "fit": "3 cells of AlN(11-20) on 2 of Cu₃NbS₄(110), with [1-100] along [001], in 83.9 Å² and 224 atoms; the film is strained by +3.3% and +1.4% in the plane and −1.0% along its normal", "values": {"valence_offset_eV": -1.07, "conduction_offset_eV": 2.0, "work_of_separation_J_per_m2": 0.9, "shortest_distance_across_A": 1.91, "interface_dipole_eV": -0.23, "alignment": "straddling (type I), with the lower conduction edge in Cu₃NbS₄ and the higher valence edge in Cu₃NbS₄"}, "standard_errors": {}, "definitions": {"valence_offset_eV": "The film's valence edge less the substrate's.", "conduction_offset_eV": "The film's conduction edge less the substrate's.", "work_of_separation_J_per_m2": "The energy to part the interface into two relaxed slabs, with the film still strained.", "shortest_distance_across_A": "The shortest distance between an atom of the substrate and one of the film.", "interface_dipole_eV": "How far joining raises the film's levels against the substrate's, from where a common vacuum level puts them."}, "search": ["the learned potential PET-MAD, with D3's dispersion, relaxed 32 placings, and has a work of separation of 0.97 J/m² for this one", "Cu₃NbS₄ ends, before relaxing and in one cell of its face, in CuS, CuNbS₂ at 1.9 Å (the cut goes through a plane of Cu₂S₂, and leaves it partly filled, with CuS)", "AlN ends, before relaxing and in one cell of its face, in Al₂N₂, Al₂N₂ at 1.6 Å"], "other_endings": [], "bonding": "shortest distance across 1.91 Å (N–Cu, the film's atom first); contacts within 1.17 times their covalent radii and 0.7 Å of both atoms' shortest: N–Cu 2.4 per nm² at 1.91 Å, Al–S 2.4 per nm² at 2.34–2.48 Å, Al–Cu 1.2 per nm² at 2.58 Å", "structure": {"cell_A": [[5.448, 0.0, 0.0], [0.0, 15.409, 0.0], [0.0, 0.0, 51.2]], "symbols": "Cu S Cu Nb S S S Cu Cu S Cu Nb S S S Cu Cu S Cu Nb S S S Cu Cu S Cu Nb S S S Cu Cu S Cu Nb S S S Cu Cu S Cu Nb S S S Cu Cu S Cu Nb S S S Cu Cu S Cu Nb S S S Cu Cu S Cu Nb S S S Cu Cu S Cu Nb S S S Cu Al Al N N Al Al N N Al Al N N Al Al N N Al Al N N Al Al N N Al Al N N Al Al N N Al Al N N Al Al N N Al Al N N Al Al N N Al Al N N Al Al N N Al Al N N Al Al N N Al Al N N Al Al N N Al Al N N Al Al N N Al Al N N Al Al N N Al Al N N Al Al N N Al Al N N Al Al N N Al Al N N Al Al N N Al Al N N Al Al N N Al Al N N Al Al N N Al Al N N Al Al N N Al Al N N Al Al N N", "substrate_atoms": 80, "positions_from_the_learned_potential_A": [[2.97, 5.98, 7.17], [4.18, 4.19, 6.73], [0.01, 3.94, 8.65], [2.74, 3.85, 8.55], [1.4, 5.81, 8.72], [1.36, 2.04, 8.62], [4.03, 3.81, 10.47], [2.67, 1.93, 10.52], [2.77, 5.74, 10.58], [4.06, 0.0, 10.59], [0.0, 0.0, 12.47], [2.72, 0.0, 12.47], [1.39, 1.89, 12.47], [1.39, 5.82, 12.47], [4.06, 0.0, 14.36], [2.72, 5.78, 14.4], [2.72, 1.93, 14.4], [4.06, 3.85, 14.43], [0.0, 3.85, 16.32], [2.72, 3.85, 16.32], [1.39, 5.74, 16.32], [1.39, 1.96, 16.32], [4.06, 3.85, 18.21], [2.72, 1.93, 18.25], [2.72, 5.78, 18.25], [4.06, 0.0, 18.29], [0.0, 0.0, 20.17], [2.72, 0.0, 20.17], [1.39, 1.89, 20.17], [1.39, 5.82, 20.17], [4.02, 0.0, 22.09], [2.84, 5.72, 21.96], [2.61, 1.92, 22.25], [3.99, 3.8, 22.18], [0.07, 3.97, 23.83], [2.74, 4.1, 24.12], [1.32, 5.88, 23.68], [1.43, 2.2, 24.26], [4.2, 5.08, 25.67], [0.93, 5.72, 25.84], [2.97, 13.69, 7.17], [4.18, 11.9, 6.73], [0.01, 11.64, 8.65], [2.74, 11.55, 8.55], [1.4, 13.51, 8.72], [1.36, 9.74, 8.62], [4.03, 11.52, 10.47], [2.67, 9.63, 10.52], [2.77, 13.44, 10.58], [4.06, 7.7, 10.59], [0.0, 7.7, 12.47], [2.72, 7.7, 12.47], [1.39, 9.59, 12.47], [1.39, 13.52, 12.47], [4.06, 7.7, 14.36], [2.72, 13.48, 14.4], [2.72, 9.63, 14.4], [4.06, 11.56, 14.43], [0.0, 11.56, 16.32], [2.72, 11.56, 16.32], [1.39, 13.44, 16.32], [1.39, 9.67, 16.32], [4.06, 11.56, 18.21], [2.72, 9.63, 18.25], [2.72, 13.48, 18.25], [4.06, 7.7, 18.29], [0.0, 7.7, 20.17], [2.72, 7.7, 20.17], [1.39, 9.59, 20.17], [1.39, 13.52, 20.17], [4.09, 7.69, 22.03], [2.74, 13.45, 22.14], [2.76, 9.62, 22.02], [4.09, 11.53, 22.12], [0.11, 11.4, 23.89], [2.8, 11.34, 24.04], [1.52, 13.3, 24.16], [1.43, 9.54, 23.88], [4.27, 11.26, 25.84], [2.93, 13.14, 25.92], [0.17, 5.04, 44.31], [4.17, 2.48, 44.31], [0.32, 3.27, 44.47], [4.02, 0.71, 44.47], [3.06, 5.16, 43.04], [1.28, 2.59, 43.04], [3.06, 3.23, 43.01], [1.27, 0.66, 43.01], [0.34, 5.15, 41.44], [3.99, 2.58, 41.44], [0.35, 3.21, 41.46], [3.99, 0.64, 41.46], [3.07, 5.15, 39.92], [1.27, 2.58, 39.92], [3.07, 3.22, 39.92], [1.27, 0.65, 39.92], [0.35, 5.15, 38.39], [3.99, 2.58, 38.39], [0.34, 3.21, 38.39], [4.0, 0.64, 38.39], [3.07, 5.15, 36.85], [1.27, 2.58, 36.85], [3.07, 3.21, 36.85], [1.27, 0.64, 36.85], [0.35, 5.15, 35.32], [3.99, 2.58, 35.32], [0.34, 3.21, 35.32], [4.0, 0.64, 35.32], [3.07, 5.15, 33.78], [1.27, 2.58, 33.78], [3.07, 3.21, 33.78], [1.27, 0.64, 33.78], [0.35, 5.16, 32.24], [3.99, 2.59, 32.26], [0.34, 3.22, 32.25], [3.99, 0.65, 32.26], [3.08, 5.15, 30.7], [1.25, 2.59, 30.73], [3.06, 3.22, 30.75], [1.25, 0.65, 30.73], [0.36, 5.15, 29.13], [3.95, 2.59, 29.18], [0.29, 3.23, 29.17], [3.97, 0.66, 29.21], [3.05, 5.01, 27.71], [1.35, 2.46, 27.86], [2.96, 3.21, 27.78], [1.22, 0.68, 27.71], [0.17, 10.18, 44.31], [4.17, 7.61, 44.31], [0.32, 8.41, 44.47], [4.02, 5.84, 44.47], [3.06, 10.3, 43.04], [1.28, 7.73, 43.04], [3.06, 8.36, 43.01], [1.27, 5.79, 43.01], [0.34, 10.29, 41.44], [3.99, 7.72, 41.44], [0.35, 8.35, 41.46], [3.99, 5.78, 41.46], [3.07, 10.29, 39.92], [1.27, 7.72, 39.92], [3.07, 8.35, 39.92], [1.27, 5.78, 39.92], [0.35, 10.29, 38.39], [3.99, 7.72, 38.39], [0.34, 8.35, 38.39], [4.0, 5.78, 38.39], [3.07, 10.29, 36.85], [1.27, 7.72, 36.85], [3.07, 8.35, 36.85], [1.27, 5.78, 36.85], [0.35, 10.29, 35.32], [3.99, 7.72, 35.32], [0.34, 8.35, 35.32], [4.0, 5.78, 35.32], [3.07, 10.29, 33.78], [1.27, 7.72, 33.78], [3.07, 8.35, 33.78], [1.27, 5.78, 33.78], [0.35, 10.28, 32.25], [4.0, 7.72, 32.24], [0.35, 8.35, 32.25], [4.0, 5.78, 32.24], [3.09, 10.28, 30.7], [1.29, 7.72, 30.73], [3.09, 8.34, 30.7], [1.28, 5.78, 30.69], [0.39, 10.29, 29.14], [4.02, 7.73, 29.11], [0.37, 8.35, 29.16], [4.02, 5.78, 29.14], [3.04, 10.23, 27.7], [1.49, 7.67, 27.85], [3.09, 8.42, 27.69], [1.37, 5.84, 27.68], [0.17, 15.32, 44.31], [4.17, 12.75, 44.31], [0.32, 13.55, 44.47], [4.02, 10.98, 44.47], [3.06, 0.03, 43.04], [1.28, 12.87, 43.04], [3.06, 13.5, 43.01], [1.27, 10.93, 43.01], [0.34, 0.02, 41.44], [3.99, 12.86, 41.44], [0.35, 13.49, 41.46], [3.99, 10.92, 41.46], [3.07, 0.01, 39.92], [1.27, 12.85, 39.92], [3.07, 13.49, 39.92], [1.27, 10.92, 39.92], [0.35, 0.01, 38.39], [3.99, 12.85, 38.39], [0.34, 13.49, 38.39], [4.0, 10.92, 38.39], [3.07, 0.01, 36.85], [1.27, 12.85, 36.85], [3.07, 13.49, 36.85], [1.27, 10.92, 36.85], [0.35, 0.01, 35.32], [3.99, 12.85, 35.32], [0.34, 13.49, 35.32], [4.0, 10.92, 35.32], [3.07, 0.01, 33.78], [1.27, 12.85, 33.78], [3.07, 13.49, 33.78], [1.27, 10.92, 33.78], [0.34, 0.01, 32.26], [3.99, 12.84, 32.26], [0.33, 13.49, 32.26], [4.0, 10.91, 32.24], [3.05, 0.02, 30.76], [1.26, 12.84, 30.76], [3.06, 13.48, 30.72], [1.28, 10.91, 30.73], [0.3, 0.03, 29.17], [4.0, 12.84, 29.18], [0.31, 13.51, 29.2], [4.05, 10.93, 29.16], [2.85, 0.0, 27.9], [1.38, 12.75, 27.91], [3.01, 13.62, 27.76], [1.38, 10.98, 27.75]], "relaxed_positions_A": [[2.97, 5.98, 7.17], [4.18, 4.19, 6.73], [0.01, 3.94, 8.65], [2.74, 3.85, 8.55], [1.4, 5.81, 8.72], [1.36, 2.04, 8.62], [4.03, 3.81, 10.47], [2.67, 1.93, 10.52], [2.77, 5.74, 10.58], [4.06, 0.0, 10.59], [0.0, 0.0, 12.47], [2.72, 0.0, 12.47], [1.39, 1.89, 12.47], [1.39, 5.82, 12.47], [4.06, 0.0, 14.36], [2.72, 5.78, 14.4], [2.72, 1.93, 14.4], [4.06, 3.85, 14.43], [0.0, 3.85, 16.32], [2.72, 3.85, 16.32], [1.39, 5.74, 16.32], [1.39, 1.96, 16.32], [4.06, 3.85, 18.21], [2.72, 1.93, 18.25], [2.72, 5.78, 18.25], [4.06, 0.0, 18.29], [0.0, 0.0, 20.17], [2.72, 0.0, 20.17], [1.39, 1.89, 20.17], [1.39, 5.82, 20.17], [4.03, 0.01, 22.08], [2.84, 5.72, 21.96], [2.62, 1.93, 22.25], [3.99, 3.8, 22.17], [0.07, 3.95, 23.81], [2.74, 4.1, 24.13], [1.3, 5.86, 23.65], [1.43, 2.18, 24.25], [4.17, 5.12, 25.66], [0.92, 5.66, 25.83], [2.97, 13.69, 7.17], [4.18, 11.9, 6.73], [0.01, 11.64, 8.65], [2.74, 11.55, 8.55], [1.4, 13.51, 8.72], [1.36, 9.74, 8.62], [4.03, 11.52, 10.47], [2.67, 9.63, 10.52], [2.77, 13.44, 10.58], [4.06, 7.7, 10.59], [0.0, 7.7, 12.47], [2.72, 7.7, 12.47], [1.39, 9.59, 12.47], [1.39, 13.52, 12.47], [4.06, 7.7, 14.36], [2.72, 13.48, 14.4], [2.72, 9.63, 14.4], [4.06, 11.56, 14.43], [0.0, 11.56, 16.32], [2.72, 11.56, 16.32], [1.39, 13.44, 16.32], [1.39, 9.67, 16.32], [4.06, 11.56, 18.21], [2.72, 9.63, 18.25], [2.72, 13.48, 18.25], [4.06, 7.7, 18.29], [0.0, 7.7, 20.17], [2.72, 7.7, 20.17], [1.39, 9.59, 20.17], [1.39, 13.52, 20.17], [4.1, 7.69, 22.03], [2.76, 13.45, 22.14], [2.76, 9.61, 22.02], [4.1, 11.53, 22.1], [0.1, 11.41, 23.88], [2.81, 11.36, 24.02], [1.54, 13.32, 24.16], [1.43, 9.55, 23.88], [4.26, 11.28, 25.82], [2.95, 13.18, 25.91], [0.17, 5.04, 44.33], [4.16, 2.47, 44.33], [0.32, 3.27, 44.49], [4.02, 0.7, 44.49], [3.06, 5.16, 43.06], [1.28, 2.59, 43.06], [3.06, 3.22, 43.03], [1.27, 0.65, 43.03], [0.34, 5.15, 41.46], [3.99, 2.58, 41.46], [0.35, 3.21, 41.48], [3.98, 0.64, 41.48], [3.07, 5.15, 39.94], [1.26, 2.58, 39.94], [3.06, 3.21, 39.94], [1.27, 0.64, 39.94], [0.35, 5.15, 38.41], [3.99, 2.58, 38.41], [0.34, 3.21, 38.41], [3.99, 0.64, 38.41], [3.07, 5.15, 36.87], [1.26, 2.58, 36.87], [3.07, 3.21, 36.87], [1.27, 0.64, 36.87], [0.35, 5.15, 35.34], [3.99, 2.58, 35.34], [0.34, 3.21, 35.34], [3.99, 0.64, 35.34], [3.07, 5.15, 33.8], [1.26, 2.58, 33.8], [3.07, 3.21, 33.8], [1.27, 0.64, 33.8], [0.35, 5.15, 32.25], [3.98, 2.59, 32.27], [0.33, 3.22, 32.27], [3.99, 0.65, 32.28], [3.08, 5.15, 30.71], [1.25, 2.59, 30.75], [3.05, 3.22, 30.76], [1.25, 0.65, 30.74], [0.35, 5.15, 29.14], [3.95, 2.59, 29.19], [0.29, 3.23, 29.19], [3.97, 0.66, 29.22], [3.04, 5.01, 27.71], [1.35, 2.46, 27.86], [2.96, 3.2, 27.78], [1.21, 0.68, 27.72], [0.17, 10.18, 44.33], [4.16, 7.61, 44.33], [0.32, 8.41, 44.49], [4.02, 5.84, 44.49], [3.06, 10.29, 43.06], [1.28, 7.73, 43.06], [3.06, 8.36, 43.03], [1.27, 5.79, 43.03], [0.34, 10.28, 41.46], [3.99, 7.72, 41.46], [0.35, 8.35, 41.48], [3.98, 5.78, 41.48], [3.07, 10.28, 39.94], [1.26, 7.71, 39.94], [3.06, 8.35, 39.94], [1.27, 5.78, 39.94], [0.35, 10.28, 38.41], [3.99, 7.71, 38.41], [0.34, 8.35, 38.41], [3.99, 5.78, 38.41], [3.07, 10.28, 36.87], [1.26, 7.71, 36.87], [3.07, 8.35, 36.87], [1.27, 5.78, 36.87], [0.35, 10.28, 35.34], [3.99, 7.71, 35.34], [0.34, 8.35, 35.34], [3.99, 5.78, 35.34], [3.07, 10.28, 33.8], [1.26, 7.71, 33.8], [3.07, 8.35, 33.8], [1.27, 5.78, 33.8], [0.35, 10.28, 32.26], [3.99, 7.71, 32.26], [0.35, 8.34, 32.26], [4.0, 5.78, 32.26], [3.09, 10.28, 30.71], [1.29, 7.72, 30.74], [3.09, 8.34, 30.72], [1.27, 5.78, 30.71], [0.39, 10.29, 29.15], [4.02, 7.72, 29.12], [0.37, 8.35, 29.17], [4.02, 5.78, 29.15], [3.04, 10.23, 27.71], [1.49, 7.66, 27.86], [3.09, 8.42, 27.7], [1.36, 5.84, 27.68], [0.17, 15.31, 44.33], [4.16, 12.75, 44.33], [0.32, 13.54, 44.49], [4.02, 10.98, 44.49], [3.06, 0.02, 43.06], [1.28, 12.86, 43.06], [3.06, 13.5, 43.03], [1.27, 10.93, 43.03], [0.34, 0.01, 41.46], [3.99, 12.85, 41.46], [0.35, 13.48, 41.48], [3.98, 10.91, 41.48], [3.07, 0.01, 39.94], [1.26, 12.85, 39.94], [3.06, 13.49, 39.94], [1.27, 10.92, 39.94], [0.35, 0.01, 38.41], [3.99, 12.85, 38.41], [0.34, 13.48, 38.41], [3.99, 10.91, 38.41], [3.07, 0.01, 36.87], [1.26, 12.85, 36.87], [3.07, 13.48, 36.87], [1.27, 10.91, 36.87], [0.35, 0.01, 35.34], [3.99, 12.85, 35.34], [0.34, 13.48, 35.34], [3.99, 10.91, 35.34], [3.07, 0.01, 33.8], [1.26, 12.85, 33.8], [3.07, 13.48, 33.8], [1.27, 10.91, 33.8], [0.34, 0.01, 32.27], [3.98, 12.84, 32.27], [0.33, 13.49, 32.27], [4.0, 10.91, 32.26], [3.05, 0.01, 30.77], [1.26, 12.84, 30.77], [3.06, 13.48, 30.73], [1.28, 10.91, 30.75], [0.3, 0.03, 29.18], [4.0, 12.84, 29.18], [0.31, 13.51, 29.22], [4.04, 10.93, 29.18], [2.85, 0.01, 27.9], [1.37, 12.76, 27.91], [3.0, 13.62, 27.77], [1.38, 10.99, 27.76]], "largest_force_eV_per_A": 0.037}, "notes_on_the_results": {"warnings": ["Cu₃NbS₄'s bare levels, and so the dipole, are those of its partly filled plane, and may be far from a real surface's. So may the line-up, where the crystals hardly bond.", "The joined cell has rearranged, moving an atom of Cu in Cu₃NbS₄ by 1.8 Å, and another search could end elsewhere.", "Alone, the slab of Cu₃NbS₄ has rearranged, moving an atom of Cu by 2.9 Å. Its bare levels are that slab's, and the work is measured against it."]}, "run_times": ["structure search with the learned potential PET-MAD and D3 (224 atoms): 566 s on 16 vCPUs (AMD EPYC).", "r²SCAN+rVV10 potentials and edges of a bulk crystal in our DFT code, 2 runs (4 to 8 atoms): 4 to 8 s each on 16 vCPUs (AMD EPYC, Intel Xeon).", "HSE06 band edges of a bulk crystal in our DFT code, 2 runs (4 to 8 atoms): 8 to 28 s each on 16 vCPUs (AMD EPYC, Intel Xeon).", "r²SCAN+rVV10 relaxation of a slab in our DFT code, 3 runs (80 to 224 atoms): 118 to 962 s each on 16 vCPUs (Intel Xeon).", "r²SCAN+rVV10 single point of a slab in our DFT code, 3 runs (80 to 224 atoms): 41 to 512 s each on 16 vCPUs (Intel Xeon)."]}